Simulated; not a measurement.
{"series": "Single impacts of Ar at 25 eV on hydroxylated monoclinic HfO₂(-111), with 2.3 terminal OH and 2.3 bridging OH per nm², after 3.1 exchanges per nm² of OH for Cl, along the normal", "what_changes": "the aim", "about": "These values are gathered from the members' own records, and the series may have further members that aren't given here. A pair of members is compared in the methods that have both. The methods disagree on it if two put it in opposite orders, each by more than any stated margin, and it's otherwise too close to tell if one is within that margin. Signs are counted likewise. A percentage is null where the mean size is within the margin. Agreement between methods doesn't show that they're right.", "quantities": [{"quantity": "the share of its energy that the projectile takes away, in %", "methods_and_checks": ["Each value is from one trajectory of a neutral atom into a slab at rest, by Born–Oppenheimer dynamics in VASP in the functional that is named. It hasn't been checked against measurements. The periodic cells are small, which can change what leaves and the damage. Such cells were tested against much larger ones with Ar, on a learned potential. Where either cell lost an atom off its top, both lost as many in about 70%. The counts of broken bonds differed by 28% of their mean. Bonds are judged by distance."], "members": [{"member": "a point 0.1 Å from the highest Hf atom", "note": "In r²SCAN: The Ar is reflected, and keeps 11.02 eV (44.1% of its energy). Nothing else leaves within 543 fs. No bond is left broken or new. Its own record lists a doubt.", "r²SCAN": 44.1}, {"member": "point 1 of an evenly scattered sequence", "note": "In r²SCAN: The Ar is reflected, and keeps 11.67 eV (46.7% of its energy). Nothing else leaves within 262 fs. No bond is left broken or new.", "r²SCAN": 46.7}]}, {"quantity": "the projectile's greatest depth beneath the host's highest atom, in Å", "methods_and_checks": ["Each value is from one trajectory of a neutral atom into a slab at rest, by Born–Oppenheimer dynamics in VASP in the functional that is named. It hasn't been checked against measurements."], "members": [{"member": "a point 0.1 Å from the highest Hf atom", "note": "Its own record lists a doubt.", "r²SCAN": -0.54}, {"member": "point 1 of an evenly scattered sequence", "r²SCAN": -0.11}]}, {"quantity": "the greatest kinetic energy of any of the slab's atoms, in eV", "methods_and_checks": ["Each value is from one trajectory of a neutral atom into a slab at rest, by Born–Oppenheimer dynamics in VASP in the functional that is named. It hasn't been checked against measurements."], "members": [{"member": "a point 0.1 Å from the highest Hf atom", "note": "Its own record lists a doubt.", "r²SCAN": 10.57}, {"member": "point 1 of an evenly scattered sequence", "r²SCAN": 9.77}]}, {"quantity": "the potential energy at the step with the greatest force on the projectile, in eV", "methods_and_checks": ["Single points in VASP on structures from one r²SCAN trajectory for each member, counted from the slab at rest and the projectile far away. All the methods share those structures, and what an impact leaves is partly chance, so their agreement doesn't make a jump between members a trend. No such energy has been checked against a measurement."], "members": [{"member": "a point 0.1 Å from the highest Hf atom", "note": "Its own record lists a doubt.", "r²SCAN": 19.95, "r²SCAN+rVV10": 19.75, "PBEsol": 19.16, "RPBE": 20.84}, {"member": "point 1 of an evenly scattered sequence", "r²SCAN": 20.58, "r²SCAN+rVV10": 20.37, "PBEsol": 19.84, "RPBE": 21.39}], "agreement": {"margin": 0.2, "all methods": {"on_each_member's_sign": {"agree": 2, "disagree": 0}, "on_each_pair's_order": {"agree": 1, "disagree": 0}}, "r²SCAN+rVV10 against r²SCAN": {"on_each_member's_sign": {"agree": 2, "disagree": 0}, "on_each_pair's_order": {"agree": 1, "disagree": 0}, "mean_difference": -0.205, "mean_absolute_difference_as_percent_of_the_mean_size": 1.0, "mean_absolute_difference_in_changes_between_members_as_percent_of_their_mean_size": 1.6}, "PBEsol against r²SCAN": {"on_each_member's_sign": {"agree": 2, "disagree": 0}, "on_each_pair's_order": {"agree": 1, "disagree": 0}, "mean_difference": -0.765, "mean_absolute_difference_as_percent_of_the_mean_size": 3.8, "mean_absolute_difference_in_changes_between_members_as_percent_of_their_mean_size": 7.9}, "RPBE against r²SCAN": {"on_each_member's_sign": {"agree": 2, "disagree": 0}, "on_each_pair's_order": {"agree": 1, "disagree": 0}, "mean_difference": 0.85, "mean_absolute_difference_as_percent_of_the_mean_size": 4.2, "mean_absolute_difference_in_changes_between_members_as_percent_of_their_mean_size": 12.7}}}]}